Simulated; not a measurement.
{"material": "Fm-3m HfN(100) on R-3m SrNiF₆(11-20)", "family": "metals on semiconductors and insulators", "design": {"substrate": "SrNiF6", "film": "HfN", "fit": 1}, "method": "Our DFT code. r²SCAN+rVV10 with PAW at 480 eV and a dipole correction, on two stoichiometric slabs that meet at one interface, in vacuum. A metal's slab is about 12 Å thick, and another's about 18 to 22 Å, or less in the densest crystals. The learned potential PET-MAD, with D3, thins the strained film, relaxes each slab's far face, and searches the placings of a few stored endings. It moves a magnetic metal, and some other magnets, only as a whole, and those thin as a usual metal does. For up to three pairs of endings, DFT then relaxes up to 6 Å on each side of the interface, with the rest of the film rigid, and the same atoms of each slab alone. The values are those of the pair with the highest work of separation less the cost of its two cuts, which is the potential's less what the bare slabs gain in DFT. Band edges are the unstrained bulk crystals' in HSE06, plus spin–orbit shifts from r²SCAN in VASP where an element is as heavy as Cu (in a magnet, only with Se, Br, Te or I). They are lined up by the atoms' potentials in each slab's middle, and followed to the interface along any field there. Where a metal's carriers enter r²SCAN's own bands, they are read just behind the relaxed atoms. The crystals were relaxed once beforehand in VASP's r²SCAN+rVV10, and PET-MAD ranked their faces.", "check_against_measurements": {"summary": "The barriers were compared with published measurements on 249 pairs, whatever face was measured and with a pair's two barriers related by its measured gap, and were 0.45 eV off for electrons and 0.53 for holes (root mean square), with the largest misses on wide gaps. Their differences between two substrates under one metal beat predicting none, though for electrons only narrowly without the gaps of over 5 eV, but those between two metals on one substrate didn't: they were 0.44 eV off against 0.38, though 70% of those measured at 0.2 eV or more had the right sign. The works were compared with those of 62 pairs, mostly from liquid drops on ceramics or glass and then raised by 28% (the median by which the solid metals' calculated surface energies exceed their liquids' measured surface tensions), and were 0.76 J/m² too high on average, most of all on nitrides, SiC and diamond, and their differences were worse than predicting none (1.04 against 0.54 J/m²). The dipole is unchecked. Where two metals' barriers were calculated to differ by 0.65 eV or more, the measured difference was typically a third of that, so a ranking of metals is the calculation's, and may not hold in real contacts. The 25 electron barriers that were calculated at 0.6 eV or less, with 1.5 eV or more for holes, were 0.5 eV too low on average. About a fifth of the library was added after this comparison: most of its magnets, ordered alloys and semimetals, every crystal of over 24 atoms, and those with Pr, Nd or a noble gas. Eleven electron barriers with those metals, seven of them Cr's, were then 0.77 eV off, or 0.43 without Cr on BN, which was 2.2 eV too low. Three more were stopped unfinished.", "properties": {"electron barrier": {"bar": "missed, with an error in a change of substrate of 0.63 eV, against a bar of 0.40 and 1.31 for predicting no change", "least_change_taken_as_resolved": "0.65 eV"}, "hole barrier": {"bar": "missed, with an error in a change of substrate of 0.80 eV, against a bar of 0.40 and 1.71 for predicting no change", "least_change_taken_as_resolved": "0.8 eV"}}, "failed": {"a barrier's change between two metals on one substrate": "an error of 0.44 eV, against a bar of 0.40 and 0.38 for predicting no change", "work of separation": "an error in a change of 1.04 J/m², against a bar of 0.45 and 0.54 for predicting no change"}}, "known_limit": "Against measurements of liquid metals on crystals with a gap, this method's works of separation did worse than predicting no change. They are those of ideal, clean faces, and can be many times the measured ones, above all on diamond, SiC and nitrides.", "no_result": "In the learned potential PET-MAD the two crystals' atoms mix at once, so the search found no abrupt interface.", "run_times": ["r²SCAN+rVV10 potentials and edges of a bulk crystal in our DFT code (8 atoms): 7 s on 16 vCPUs (AMD EPYC).", "HSE06 band edges of a bulk crystal in our DFT code (8 atoms): 7 s on 16 vCPUs (AMD EPYC)."]}